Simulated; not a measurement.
{"formula": "RaGdAgSe3", "space_group": "Cmcm", "property": "orbital make-up of the electronic states", "method": {"name": "r²SCAN+rVV10, with Löwdin's projections of the states", "program": "our DFT code", "known_error": "In our tests on 61 crystals, our DFT code and VASP agreed within 0.05 eV on a centre and 1 point on a share nine times in ten, but another choice of orbitals often changes a share by 10 to 60% of itself, and typically moves a centre by 0.1 eV, or by 0.3 for an early metal's d and 0.7 for a metal's p."}, "notes": ["Our DFT code projects the states on free atoms' orbitals, made orthogonal by Löwdin's method, and our own script averages over energy, so counts and shares are approximate.", "A shell's centre is the mean energy of the middle 80% of its filled states, over all its element's atoms, and its marks are the means around their 10% and 90% points. Its count includes its share of the bonds, so a formally empty shell has one too.", "r²SCAN puts Gd's filled 4f states about 3 eV too high, and its empty ones too low.", "Energies are from the valence-band top, and states are counted down to −12 eV, or −17 for Gd 5d and Se 4p. A shell may have gaps between its marks, so its centre is a mean and needn't be a level. Weight in a distant band can pull a mark far out, and the centre too.", "The shares of the highest filled and the lowest empty state are means over any states that are degenerate with them. Those within 0.3 eV can differ, since a flatter band nearby can outweigh that state.", "The rest of the states lies in shells that aren't named, such as most elements' outer s, or in no orbital, as between the atoms. Most metals' empty p shells aren't projected on, so their neighbours' counts and shares take in part of that weight.", "The empty d shell of Ra is projected on for the shares, and not for the counts.", "The d shells of Ra and Gd are wide enough to take in part of the neighbours' states, so their weight in the filled states can be too high.", "These states are calculated without spin–orbit coupling, which would split Gd 4f and Se 4p.", "The remaining notes are on the crystal's structure and ground state.", "Nearly all the compounds of Ra from which the hull is built are copies of like elements' compounds, so a missing competing phase is likelier than usual.", "The gap in r²SCAN+rVV10 is typically 20 to 30% too narrow, by our tests.", "r²SCAN+rVV10 can choose the wrong magnetic order, or give one to a crystal that really has none."], "structure": {"cell": {"a": 4.312, "b": 14.391, "c": 10.788}, "sites": [["Ag", "4c", 0, 0.4673, 0.25], ["Ra", "4c", 0, 0.7487, 0.25], ["Gd", "4a", 0, 0, 0], ["Se", "4c", 0, 0.0741, 0.25], ["Se", "8f", 0, 0.3652, 0.049]], "relaxed_in": "r²SCAN+rVV10", "starting_structure": "a guess, made by putting other elements into another crystal's structure, with its cell estimated from like compounds, by learned potentials and a fit to DFT's volumes"}, "values": {"filled_shells": {"Ag 4d": {"electrons_per_atom": 9.8, "centre_eV": -3.87, "lower_mark_eV": -4.5, "upper_mark_eV": -1.6}, "Gd 5d": {"electrons_per_atom": 1.9, "centre_eV": null, "lower_mark_eV": null, "upper_mark_eV": -1.1}, "Gd 4f": {"electrons_per_atom": 7.1, "centre_eV": -4.87, "lower_mark_eV": -4.9, "upper_mark_eV": -4.8}, "Se 4p": {"electrons_per_atom": 5.0, "centre_eV": -2.12, "lower_mark_eV": -4.2, "upper_mark_eV": -0.7}}, "shares_within_0.3_eV_of_the_valence_band_top_percent": {"Se 4p": 78, "Ag 4d": 14, "Gd 4f": 3, "Gd 5d": 2, "Ra 6d": 2, "the rest": 2}, "shares_within_0.3_eV_of_the_conduction_band_bottom_percent": {"Gd 5d": 45, "Ra 6d": 28, "Gd 4f": 15, "Se 4p": 4, "Ag 4d": 2, "the rest": 6}, "shares_of_the_highest_filled_state_percent": {"Se 4p": 81, "Ag 4d": 14, "Gd 4f": 3, "Ra 6d": 1, "the rest": 2}, "shares_of_the_lowest_empty_state_percent": {"Gd 5d": 50, "Ra 6d": 35, "Se 4p": 4, "Ag 4d": 3, "the rest": 8}}, "ground_state": {"method": "r²SCAN+rVV10", "program": "our DFT code", "energy_above_hull_meV_per_atom": 0, "magnetic_order": "antiferromagnetic"}, "notes_on_the_results": {"notes": ["Part of Gd 5d lies far down, among the s bands, which pull its lower mark down to −11.2 eV, and can pull its centre too, which comes out at −3.19 eV, so neither is given as a value."]}, "run_times": {"this_property": ["Our DFT code, r²SCAN+rVV10 single point with density of states, 2 runs (24 atoms, 36 k-points, 336-point k-mesh for the density of states, spin-polarised): 2.9 to 5.0 min each on 16 vCPUs.", "Of these, the runs added for the analysis of the shells (methods run: r²SCAN+rVV10) used 46 vCPU-minutes.", "Of these, the runs added for the analysis of the band edges (methods run: r²SCAN+rVV10) used 80 vCPU-minutes.", "A calculation may also rest on runs that weren't added for it."]}}